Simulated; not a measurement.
{"series": "Local modes of P_Hf in monoclinic HfO₂, by charge", "what_changes": "the charge", "about": "These values are gathered from the members' own records, and the series may have further members that aren't given here. A pair of members is compared in the methods that have both. The methods disagree on it if two put it in opposite orders, each by more than any stated margin, and it's otherwise too close to tell if one is within that margin. Signs are counted likewise. A percentage is null where the mean size is within the margin. Agreement between methods doesn't show that they're right.", "quantities": [{"quantity": "the harmonic wavenumber of the highest local vibrational mode of the defect's light atoms and their neighbours, in cm⁻¹", "methods_and_checks": ["Plane-wave PAW DFT in VASP, by finite displacements, in cells of 64 to 224 sites. Each method relaxes the defect itself, on one fixed lattice. A mode counts as local only outside the host's phonon bands, so a defect with none may still vibrate faster than one whose mode lies in a gap between them. Another method's value is for the mode that is highest in r²SCAN, though it may not be that method's own highest. It's r²SCAN's value times their ratio, which may be from a smaller cell or fewer k-points. A small v is a vacancy. For modes of heavier atoms, r²SCAN passed a check against 45 measured lines in semiconductors, with none in an oxide. It found no mode for one. Its harmonic values of the rest were 2.0% off on average and 9% at worst, and its changes between defects in one host were 8% off, with the right sign in 269 of the 270 that were over 3%. HSE06 was about 2% off, and PBEsol and RPBE 3 to 4% too low."], "members": [{"member": "-1", "note": "In r²SCAN it lies 3% above the host's phonon bands, but so near them that the longest longitudinal optical waves, which the cell lacks, may reach it. The light atom with the largest share is P (14%), which is nearest to O at 1.65 Å and O at 1.66 Å.", "r²SCAN": 843.0, "HSE06": 863.0, "PBEsol": 807.0, "RPBE": 815.0}, {"member": "+1", "note": "In r²SCAN it lies 25% above the host's phonon bands. The light atom with the largest share is P (38%), which is nearest to O at 1.53 Å and O at 1.56 Å.", "r²SCAN": 1028.0, "HSE06": 1055.0, "PBEsol": 997.0, "RPBE": 1000.0}], "agreement": {"margin": 10.0, "all methods": {"on_each_member's_sign": {"agree": 2, "disagree": 0}, "on_each_pair's_order": {"agree": 1, "disagree": 0}}, "HSE06 against r²SCAN": {"on_each_member's_sign": {"agree": 2, "disagree": 0}, "on_each_pair's_order": {"agree": 1, "disagree": 0}, "mean_difference": 23.5, "mean_absolute_difference_as_percent_of_the_mean_size": 2.5, "mean_absolute_difference_in_changes_between_members_as_percent_of_their_mean_size": 3.8}, "PBEsol against r²SCAN": {"on_each_member's_sign": {"agree": 2, "disagree": 0}, "on_each_pair's_order": {"agree": 1, "disagree": 0}, "mean_difference": -33.5, "mean_absolute_difference_as_percent_of_the_mean_size": 3.6, "mean_absolute_difference_in_changes_between_members_as_percent_of_their_mean_size": 2.7}, "RPBE against r²SCAN": {"on_each_member's_sign": {"agree": 2, "disagree": 0}, "on_each_pair's_order": {"agree": 1, "disagree": 0}, "mean_difference": -28.0, "mean_absolute_difference_as_percent_of_the_mean_size": 3.0, "mean_absolute_difference_in_changes_between_members_as_percent_of_their_mean_size": 0.0}}}]}